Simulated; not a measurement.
{"property": "local vibrational modes of a defect", "host": "zinc-blende ZnTe", "formula": "ZnTe", "defect": "Cl on a site of Te paired with a vacancy of Zn", "symbol": "Cl_Te–v_Zn", "charge": "-1", "space_group_of_the_host": "F-43m", "series": ["Local modes of Cl on a site of Te paired with another defect, in zinc-blende ZnTe", "Local modes of Cl_Te–v_Zn in zinc-blende ZnTe, by charge", "Local modes of Cl_Te–v_Zn(-1) across hosts"], "method": "Every value is calculated by DFT, and not measured, in the plane-wave PAW program VASP 6.6.1, and is in the meta-GGA r²SCAN unless it's under another method's name. The cell has 64 sites, on the lattice of r²SCAN in our DFT code, with a shifted 2×2×2 k-mesh, a cutoff of 500 eV and the PAW files Cl_GW, Te_GW and Zn_GW. Its charge has a uniform background, and its forces no correction for that. Each run began with a rough one in PBEsol, from neutral atoms, whose mismatch in charge can set off a BRMIX warning there. The form and spin that it starts from were the lowest at this charge in HSE06, in a search of many sites, shapes and spins in our DFT code, on an earlier build, in which this charge is stable for some Fermi levels. That leaves out states whose carrier spreads into the host's bands. Such a search misses a lower form in about 4% of cases. r²SCAN relaxed that start, and moved the light atom (Cl#1) by ±0.02 Å along three axes. The other force constants began as the perfect supercell's in r²SCAN, with guessed springs for new bonds. Those that a local mode needs were then calculated, by further moves along it, until at least 95% of it lay along calculated moves. That analysis is by our own code. To compare methods, r²SCAN, the screened hybrid HSE06 and the GGAs PBEsol and RPBE were each set to relax the defect in a cell of 64 sites with one k-point, and to move it there along the highest of those modes, up to three (only the highest of a degenerate set), allowing for a small change in their shape. All keep that one lattice. Each method's own would change its values. There is no dispersion term, spin–orbit coupling, temperature or zero-point expansion of the lattice.", "lab_check": "For modes of heavier atoms, r²SCAN passed a check against 45 measured lines in semiconductors, with none in an oxide. It found no mode for one. Its harmonic values of the rest were 2.0% off on average and 9% at worst, and its changes between defects in one host were 8% off, with the right sign in 269 of the 270 that were over 3%. HSE06 was about 2% off, and PBEsol and RPBE 3 to 4% too low. Over both H and heavier atoms, 45 isotope shifts were 4.6% off. Most of the measured lines were read in abstracts, reviews and tables, and no mode in a gap of the host's bands was among them.", "known_error": "No larger cell was tried in this host. In silicon, a cell of this size with this k-mesh mostly gave wavenumbers up to 3% lower than one of 216 sites, and another structure for H beside Pt or Ag. Harder PAW files at 950 eV changed 115 defects' modes by 0.5% on average and 7% at most. Moving every atom changed three defects' by at most 0.2%. A mode near a band's edge can count as local in one cell and not in another, and one can be missed if it's weakly localised, above all in a gap, or if it lies mostly on a displaced neighbour. Under 1,000 cm⁻¹ HSE06's values, which come from its forces, are now and then rough. ", "definitions": "A local mode here lies outside the perfect crystal's phonon bands (over 1% above their top, or in a gap and 2.5% clear of them), and has at least 30% of its kinetic energy on the light atoms and their neighbours. The defect's other atoms may have modes of their own, which are given apart, and only where they were calculated and lie over 2% above the bands. The point group is that of the atoms within about 3 Å of the defect, to 0.05 Å. Modes that it makes degenerate are given as one, at their mean, since the cell's shape and its k-points can split them, and can lower the point group too. Wavenumbers are harmonic unless they're called anharmonic, and are for each element's commonest isotope. Whether a mode shows in infrared absorption or Raman scattering isn't calculated. A light atom's force constants and own wavenumbers are with every other atom held, along its three principal axes, and aren't lines of a spectrum. Its quartiles are those of the wavenumbers among which its kinetic energy along that axis is shared once all atoms move. Inside the host's bands these are rough, since they rest mostly on the perfect crystal's force constants, and are no sharp lines. A small v is a vacancy.", "structure_in_r²SCAN": {"shape": "One Cl lies 0.39 Å from a 4-fold site of Te, with 3 Zn at 2.56 to 2.57 Å. A 4-fold site of Zn is empty, 3.04 Å from the Cl.", "point_group": "C3v", "atoms_Å": {"Cl#1": "0.000 0.000 0.000", "Zn#2": "1.740 -1.328 1.328", "Zn#3": "-1.330 -1.330 -1.743", "Zn#4": "-1.331 1.744 1.330"}, "largest_force_left_eV/Å": 0.008}, "electrons_in_r²SCAN": {"net_spin_μB": 0, "least_gap_within_one_spin_at_the_k_point_eV": 2.13, "energies_of_other_net_spins_above_it_unrelaxed_with_64_sites_and_one_k_point_eV": {"2 μB": 2.32}}, "top_of_the_host's_phonon_bands_in_r²SCAN": "204 cm⁻¹, from the force constants of a perfect cell of 216 sites. Those lack the long-range field of the longest longitudinal optical waves, which may lie higher, or in a gap. Without that field a gap among the optical bands can also close, and a mode in it then isn't listed.", "local_modes": [{"r²SCAN_wavenumber_cm⁻¹": 149, "degeneracy": 1, "lies": "in the gap between the host's phonon bands, from 142 to 164 cm⁻¹", "motion": "It's mostly a motion of other atoms, with under a tenth of its kinetic energy on Cl#1.", "shares_of_its_kinetic_energy": {"Zn#2": 0.12, "Zn#3": 0.12, "Zn#4": 0.12, "Cl#1": 0.09}, "moves_for_a_longest_of_1": {"Cl#1": "0.52 0.59 -0.61", "Zn#2": "0.51 -0.51 0.51", "Zn#3": "-0.55 -0.49 -0.49", "Zn#4": "-0.55 0.48 0.49"}, "changes_of_bonds_with_those_moves": {"Cl#1–Zn#2": 1.15, "Cl#1–Zn#3": 1.04, "Cl#1–Zn#4": 1.05}, "isotopes_in_r²SCAN": [{"change": "³⁷Cl in place of ³⁵Cl at Cl#1", "wavenumber_cm⁻¹": 149, "shift_cm⁻¹": -0.3}], "by_method_with_64_sites_and_one_k_point_cm⁻¹": {"r²SCAN": 150, "HSE06": 151, "PBEsol": 145, "RPBE": 150}, "methods'_range_as_%_of_their_mean": 3.9}], "light_atoms_in_r²SCAN": [{"atom": "Cl#1", "neighbours_Å": {"Zn#2": 2.56, "Zn#3": 2.565, "Zn#4": 2.566}, "principal_axes": [{"axis": "0.79 -0.33 0.52", "force_constant_eV/Å²": 2.41, "own_wavenumber_cm⁻¹": 137, "quartiles_cm⁻¹": [130, 130, 140]}, {"axis": "0.12 -0.75 -0.65", "force_constant_eV/Å²": 2.35, "own_wavenumber_cm⁻¹": 135, "quartiles_cm⁻¹": [130, 130, 140]}, {"axis": "-0.60 -0.57 0.56", "force_constant_eV/Å²": 1.75, "own_wavenumber_cm⁻¹": 117, "quartiles_cm⁻¹": [100, 120, 120]}]}], "bonds_by_method_with_64_sites_and_one_k_point_Å": {"mean from Cl#1 to Zn#2, Zn#3 and Zn#4": {"r²SCAN": 2.564, "HSE06": 2.562, "PBEsol": 2.564, "RPBE": 2.576}}, "host_crystal": {"primitive_cell_Å": ["3.0570 -3.0570 0.0000", "-3.0570 0.0000 -3.0570", "3.0570 3.0570 0.0000"], "supercell_matrices": {"64 sites": [[-2, -4, -2], [-2, 0, 2], [-2, 0, -2]]}}, "run_times": ["r²SCAN relaxation, force constants and local modes, in VASP, in the small cell, on a 2×2×2 k-mesh (63 atoms): 4,084 s on 32 vCPUs (Intel Xeon).", "r²SCAN relaxation and displacements, in VASP, in the small cell (63 atoms): 1,374 s on 16 vCPUs (AMD EPYC).", "HSE06 relaxation and displacements, in VASP, in the small cell (63 atoms): 1,262 s on 32 vCPUs (Intel Xeon).", "PBEsol relaxation and displacements, in VASP, in the small cell (63 atoms): 337 s on 16 vCPUs (Intel Xeon).", "RPBE relaxation and displacements, in VASP, in the small cell (63 atoms): 497 s on 16 vCPUs (AMD EPYC).", "r²SCAN single point at another spin, in VASP, in the small cell (63 atoms): 171 s on 32 vCPUs (AMD EPYC)."]}